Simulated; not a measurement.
{"series": "The ideal strength of bixbyite-type crystals in shear on (0 1 1) along [1 0 0]", "what_changes": "the crystal", "about": "These values are gathered from the members' own records, and the series may have further members that aren't given here. A pair of members is compared in the methods that have both. The methods disagree on it if two put it in opposite orders, each by more than any stated margin, and it's otherwise too close to tell if one is within that margin. Signs are counted likewise. A percentage is null where the mean size is within the margin. Agreement between methods doesn't show that they're right.", "quantities": [{"quantity": "the peak stress, in GPa", "methods_and_checks": ["The ideal strength is the first peak of the true stress against the engineering strain, along a path that keeps the cell's periodicity and the symmetry that the load leaves. It is an upper bound for a crystal with no defects, and real ones usually fail far below it. Each functional followed its own path in VASP 6.6.1 (a patched build), but any value of HSE06's is an estimate from a single point. On the cases calculated so far, the main method missed its check against published measurements, most of them taken from abstracts or at second hand: a crystal's lowest limit in shear differed from the stress at an indenter's first pop-in by 38% (1.9 GPa) at the median of 22 crystals, and was the higher in 12, and the order was right in 83% of the pairs whose measurements differ by over 30%."], "members": [{"member": "bixbyite-type Y2O3", "r2SCAN": 14.1, "PBEsol": 13.8, "RPBE": 12.3, "HSE06": 14.7}, {"member": "bixbyite-type In2O3", "r2SCAN": 13.1, "PBEsol": 12.1, "RPBE": 8.65, "HSE06": 12.2}], "agreement": {"margin": 0.2, "all methods": {"on_each_member's_sign": {"agree": 2, "disagree": 0}, "on_each_pair's_order": {"agree": 1, "disagree": 0}}, "PBEsol against r2SCAN": {"on_each_member's_sign": {"agree": 2, "disagree": 0}, "on_each_pair's_order": {"agree": 1, "disagree": 0}, "mean_difference": -0.65, "mean_absolute_difference_as_percent_of_the_mean_size": 4.8, "mean_absolute_difference_in_changes_between_members_as_percent_of_their_mean_size": 70.0}, "RPBE against r2SCAN": {"on_each_member's_sign": {"agree": 2, "disagree": 0}, "on_each_pair's_order": {"agree": 1, "disagree": 0}, "mean_difference": -3.12, "mean_absolute_difference_as_percent_of_the_mean_size": 23.0, "mean_absolute_difference_in_changes_between_members_as_percent_of_their_mean_size": 265.0}, "HSE06 against r2SCAN": {"on_each_member's_sign": {"agree": 2, "disagree": 0}, "on_each_pair's_order": {"agree": 1, "disagree": 0}, "mean_difference": -0.15, "mean_absolute_difference_as_percent_of_the_mean_size": 5.5, "mean_absolute_difference_in_changes_between_members_as_percent_of_their_mean_size": 150.0}}}, {"quantity": "the strain at the peak, in per cent", "methods_and_checks": ["The ideal strength is the first peak of the true stress against the engineering strain, along a path that keeps the cell's periodicity and the symmetry that the load leaves. It is an upper bound for a crystal with no defects, and real ones usually fail far below it. Each functional followed its own path in VASP 6.6.1 (a patched build), but any value of HSE06's is an estimate from a single point. On the cases calculated so far, the main method missed its check against published measurements, most of them taken from abstracts or at second hand: a crystal's lowest limit in shear differed from the stress at an indenter's first pop-in by 38% (1.9 GPa) at the median of 22 crystals, and was the higher in 12, and the order was right in 83% of the pairs whose measurements differ by over 30%."], "members": [{"member": "bixbyite-type Y2O3", "r2SCAN": 22.8, "PBEsol": 22.8, "RPBE": 22.0}, {"member": "bixbyite-type In2O3", "r2SCAN": 24.5, "PBEsol": 24.5, "RPBE": 21.0}], "agreement": {"margin": 2.0, "all methods": {"on_each_member's_sign": {"agree": 2, "disagree": 0}, "on_each_pair's_order": {"agree": 0, "disagree": 0, "too_close_to_tell": 1}}, "PBEsol against r2SCAN": {"on_each_member's_sign": {"agree": 2, "disagree": 0}, "on_each_pair's_order": {"agree": 0, "disagree": 0, "too_close_to_tell": 1}, "mean_difference": 0.0, "mean_absolute_difference_as_percent_of_the_mean_size": 0.0, "mean_absolute_difference_in_changes_between_members_as_percent_of_their_mean_size": null}, "RPBE against r2SCAN": {"on_each_member's_sign": {"agree": 2, "disagree": 0}, "on_each_pair's_order": {"agree": 0, "disagree": 0, "too_close_to_tell": 1}, "mean_difference": -2.15, "mean_absolute_difference_as_percent_of_the_mean_size": 9.1, "mean_absolute_difference_in_changes_between_members_as_percent_of_their_mean_size": null}}}]}